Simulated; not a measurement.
{"material": "P6₃/mmc Sc₂O₂S(0001) on Fm-3m ZrO₂(111)", "family": "junctions of semiconductors and insulators", "design": {"substrate": "ZrO2 Fm-3m", "film": "Sc2O2S", "fit": 1}, "method": "One abrupt interface between two stoichiometric slabs in vacuum, at 0 K, with the film strained to the substrate. Indices are on the axes of each space group's standard setting. Each crystal was relaxed beforehand in r²SCAN+rVV10 in VASP. The learned potential PET-MAD ranked its faces and endings, and with D3 chose the arrangement, and but for magnetic metals and some other magnets set the film's thinning and inner displacements and each slab's far face, which DFT holds as they are. r²SCAN+rVV10 in our DFT code (PAW, 480 eV, dipole correction) relaxed up to 6 Å on each side of the interface, and the same atoms of each slab alone, for up to three pairs of endings. The values are those of the pair with the highest work of separation less the cost of its two cuts, which is the potential's less what the bare slabs gain in DFT. Band edges are those of the unstrained bulk crystals in HSE06, plus any spin–orbit shift from r²SCAN in VASP, lined up by the atoms' potentials in each slab's middle, and followed to the interface along any field there.", "check_against_measurements": {"summary": "The valence offsets were compared with published measurements on 103 pairs, whatever face was measured, and the conduction offsets on 40, many of them derived from measured gaps. They were 0.91 and 0.93 eV off (root mean square). Half of the valence offsets were within 0.38 eV, but 19 missed by over 1 eV, and the worst by 3.9 eV. Sorted afterwards, those with a face that is said to be made neutral by a partly filled plane, or with a warning of a field, did no better than predicting no change, and those with a gap of over 6 eV were about 1.2 eV off. The work and the dipole are unchecked. About a fifth of the library was added after this comparison: most of its magnets, ordered alloys and semimetals, every crystal of over 24 atoms, and those with Pr, Nd or a noble gas.", "properties": {"valence offset": {"bar": "missed, with a mean error in a change of 0.92 eV, against a bar of 0.35 and 1.76 for predicting no change", "least_change_taken_as_resolved": "0.95 eV"}, "conduction offset": {"bar": "missed, with a mean error in a change of 0.70 eV, against a bar of 0.35 and 1.42 for predicting no change", "least_change_taken_as_resolved": "0.95 eV"}}}, "known_limit": "Our DFT code often warns that a k-mesh, which is shifted off Γ, lacks the crystal's symmetry. For 107 bulk crystals with that warning, the HSE06 gaps were within 0.1 eV of VASP's. Its effect on the slabs is untested.", "warnings": ["Nothing tests how far the two crystals would react in time, or whether this interface could be grown. Other faces, endings or oxygen contents can give very different values."], "substrate": {"formula": "ZrO2", "space_group": "Fm-3m", "lattice_lengths_A": [5.081, 5.081, 5.081], "face": "(111)", "cells_in_the_ending": 1, "outer_planes_before_relaxing": "O, Zr at 0.7 Å, O at 1.5 Å, O at 2.9 Å", "on_the_relaxed_bare_face": "each element's outermost atom lies at a depth of 0.0 Å for O and 0.8 Å for Zr", "hse06_gap_eV": 5.0, "r2scan_rvv10_gap_without_spin_orbit_coupling_eV": 3.89, "spin_orbit_coupling_included": true, "bare_ionisation_energy_eV": 7.88, "bare_electron_affinity_eV": 2.89}, "film": {"formula": "Sc2O2S", "space_group": "P6_3/mmc", "lattice_lengths_A": [3.527, 3.527, 12.538], "face": "(0001)", "cells_in_the_ending": 1, "outer_planes_before_relaxing": "O, Sc at 0.5 Å, S at 2.3 Å", "on_the_relaxed_bare_face": "each element's outermost atom lies at a depth of 0.0 Å for O, 0.6 Å for Sc and 2.3 Å for S", "note": "The lattice lengths are the unstrained crystal's, and the bare levels the strained film's.", "hse06_gap_eV": 3.24, "r2scan_rvv10_gap_without_spin_orbit_coupling_eV": 2.39, "spin_orbit_coupling_included": false, "bare_ionisation_energy_eV": 5.92, "bare_electron_affinity_eV": 2.68}, "fit": "1 cell of Sc₂O₂S(0001) on 1 of ZrO₂(111), with [1-210] along [10-1], in 11.2 Å² and 36 atoms; the film is strained by +1.8% and +1.8% in the plane and −1.2% along its normal", "values": {"valence_offset_eV": 1.21, "conduction_offset_eV": -0.54, "work_of_separation_J_per_m2": 2.6, "shortest_distance_across_A": 2.07, "interface_dipole_eV": -0.75, "alignment": "straddling (type I), with the lower conduction edge in Sc₂O₂S and the higher valence edge in Sc₂O₂S"}, "standard_errors": {}, "definitions": {"valence_offset_eV": "The film's valence edge less the substrate's.", "conduction_offset_eV": "The film's conduction edge less the substrate's.", "work_of_separation_J_per_m2": "The energy to part the interface into two relaxed slabs, with the film still strained.", "shortest_distance_across_A": "The shortest distance between an atom of the substrate and one of the film.", "interface_dipole_eV": "How far joining raises the film's levels against the substrate's, from where a common vacuum level puts them."}, "search": ["the learned potential PET-MAD, with D3's dispersion, relaxed 32 placings, and has a work of separation of 2.70 J/m² for this one", "ZrO₂ ends, before relaxing and in one cell of its face, in O, Zr at 0.7 Å, O at 1.5 Å, O at 2.9 Å", "Sc₂O₂S ends, before relaxing and in one cell of its face, in O, Sc at 0.5 Å, S at 2.3 Å"], "other_endings": [], "bonding": "shortest distance across 2.07 Å (Sc–O, the film's atom first); contacts within 1.17 times their covalent radii and 0.7 Å of both atoms' shortest: Sc–O 8.9 per nm² at 2.07 Å, O–Zr 8.9 per nm² at 2.24 Å", "structure": {"cell_A": [[3.593, 0.0, 0.0], [-1.796, 3.111, 0.0], [0.0, 0.0, 51.2]], "symbols": "O Zr O O Zr O O Zr O O Zr O O Zr O O Zr O O Zr O O Sc S Sc O O Sc S Sc O O Sc S Sc O", "substrate_atoms": 21, "positions_from_the_learned_potential_A": [[0.0, 2.07, 6.83], [1.79, 3.1, 7.62], [1.8, 1.04, 8.36], [1.8, 3.11, 9.77], [1.79, 1.03, 10.52], [0.0, 2.07, 11.25], [1.8, 1.04, 12.72], [0.0, 2.07, 13.45], [-0.0, 0.0, 14.18], [0.0, 2.07, 15.65], [-0.0, 0.0, 16.38], [1.8, 1.04, 17.12], [-0.0, 0.0, 18.58], [1.8, 1.04, 19.32], [0.0, 2.07, 20.05], [1.8, 1.04, 21.51], [-0.0, 2.08, 22.24], [0.0, 0.0, 22.97], [0.0, 2.08, 24.43], [3.59, 0.0, 25.16], [1.8, 1.04, 25.86], [3.58, 0.01, 44.37], [1.79, 1.04, 43.82], [-0.01, 2.08, 42.05], [1.79, 1.04, 40.27], [3.59, 0.01, 39.77], [1.79, 1.04, 38.16], [3.59, 0.01, 37.66], [-0.01, 2.08, 35.88], [3.59, 0.01, 34.1], [1.79, 1.04, 33.59], [3.59, 0.01, 31.99], [1.79, 1.04, 31.48], [-0.01, 2.08, 29.71], [1.79, 1.04, 27.93], [-0.0, 0.0, 27.41]], "relaxed_positions_A": [[0.0, 2.07, 6.83], [1.79, 3.1, 7.62], [1.8, 1.04, 8.36], [1.8, 3.11, 9.77], [1.79, 1.03, 10.52], [0.0, 2.07, 11.25], [1.8, 1.04, 12.72], [0.0, 2.07, 13.45], [0.0, 0.0, 14.18], [0.0, 2.07, 15.65], [0.0, 0.0, 16.38], [1.8, 1.04, 17.12], [0.0, 0.0, 18.58], [1.8, 1.04, 19.32], [0.0, 2.07, 20.05], [1.8, 1.04, 21.51], [-0.0, 2.07, 22.25], [-0.0, 0.0, 22.98], [-0.0, 2.07, 24.44], [3.59, -0.0, 25.17], [1.8, 1.04, 25.88], [3.59, 0.0, 44.39], [1.79, 1.04, 43.84], [-0.0, 2.08, 42.06], [1.79, 1.04, 40.29], [3.59, 0.0, 39.79], [1.79, 1.04, 38.18], [3.59, 0.0, 37.67], [-0.0, 2.08, 35.89], [3.59, 0.0, 34.11], [1.79, 1.04, 33.6], [3.59, 0.0, 32.0], [1.79, 1.04, 31.5], [-0.0, 2.08, 29.72], [1.8, 1.04, 27.95], [-0.0, 0.0, 27.42]], "largest_force_eV_per_A": 0.02}, "run_times": ["structure search with the learned potential PET-MAD and D3 (36 atoms): 113 s on 16 vCPUs (AMD EPYC).", "r²SCAN+rVV10 potentials and edges of a bulk crystal in our DFT code, 2 runs (3 to 10 atoms): 3 to 7 s each on 16 vCPUs (AMD EPYC, Intel Xeon).", "HSE06 band edges of a bulk crystal in our DFT code, 2 runs (3 to 10 atoms): 7 to 10 s each on 16 vCPUs (AMD EPYC, Intel Xeon).", "r²SCAN+rVV10 relaxation of a slab in our DFT code, 3 runs (15 to 36 atoms): 18 to 122 s each on 16 vCPUs (Intel Xeon).", "r²SCAN+rVV10 single point of a slab in our DFT code, 3 runs (15 to 36 atoms): 14 to 64 s each on 16 vCPUs (Intel Xeon)."]}